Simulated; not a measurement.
{"material": "Pnma SnS(100) on P-3m1 MgI₂(0001)", "family": "junctions of semiconductors and insulators", "design": {"substrate": "MgI2", "film": "SnS", "fit": 1}, "method": "One abrupt interface between two stoichiometric slabs in vacuum, at 0 K, with the film strained to the substrate. Indices are on the axes of each space group's standard setting. Each crystal was relaxed beforehand in r²SCAN+rVV10 in VASP. The learned potential PET-MAD ranked its faces and endings, and with D3 chose the arrangement, and but for magnetic metals and some other magnets set the film's thinning and inner displacements and each slab's far face, which DFT holds as they are. r²SCAN+rVV10 in our DFT code (PAW, 480 eV, dipole correction) relaxed up to 6 Å on each side of the interface, and the same atoms of each slab alone, for up to three pairs of endings. The values are those of the pair with the highest work of separation less the cost of its two cuts, which is the potential's less what the bare slabs gain in DFT. Band edges are those of the unstrained bulk crystals in HSE06, plus any spin–orbit shift from r²SCAN in VASP, lined up by the atoms' potentials in each slab's middle, and followed to the interface along any field there.", "check_against_measurements": {"summary": "The valence offsets were compared with published measurements on 103 pairs, whatever face was measured, and the conduction offsets on 40, many of them derived from measured gaps. They were 0.91 and 0.93 eV off (root mean square). Half of the valence offsets were within 0.38 eV, but 19 missed by over 1 eV, and the worst by 3.9 eV. Sorted afterwards, those with a face that is said to be made neutral by a partly filled plane, or with a warning of a field, did no better than predicting no change, and those with a gap of over 6 eV were about 1.2 eV off. The work and the dipole are unchecked. About a fifth of the library was added after this comparison: most of its magnets, ordered alloys and semimetals, every crystal of over 24 atoms, and those with Pr, Nd or a noble gas.", "properties": {"valence offset": {"bar": "missed, with a mean error in a change of 0.92 eV, against a bar of 0.35 and 1.76 for predicting no change", "least_change_taken_as_resolved": "0.95 eV"}, "conduction offset": {"bar": "missed, with a mean error in a change of 0.70 eV, against a bar of 0.35 and 1.42 for predicting no change", "least_change_taken_as_resolved": "0.95 eV"}}}, "warnings": ["Nothing tests how far the two crystals would react in time, or whether this interface could be grown. Other faces, endings or oxygen contents can give very different values."], "substrate": {"formula": "MgI2", "space_group": "P-3m1", "lattice_lengths_A": [4.155, 4.155, 6.869], "face": "(0001)", "cells_in_the_ending": 1, "outer_planes_before_relaxing": "I, Mg at 1.7 Å", "on_the_relaxed_bare_face": "each element's outermost atom lies at a depth of 0.0 Å for I and 1.7 Å for Mg", "hse06_gap_eV": 4.14, "r2scan_rvv10_gap_without_spin_orbit_coupling_eV": 4.08, "spin_orbit_coupling_included": true, "bare_ionisation_energy_eV": 6.64, "bare_electron_affinity_eV": 2.5}, "film": {"formula": "SnS", "space_group": "Pnma", "lattice_lengths_A": [11.164, 3.962, 4.426], "face": "(100)", "cells_in_the_ending": 1, "outer_planes_before_relaxing": "Sn, S at 0.3 Å, S at 2.6 Å, Sn at 2.9 Å", "on_the_relaxed_bare_face": "each element's outermost atom lies at a depth of 0.0 Å for Sn and 0.3 Å for S", "note": "The lattice lengths are the unstrained crystal's, and the bare levels the strained film's.", "hse06_gap_eV": 1.23, "r2scan_rvv10_gap_without_spin_orbit_coupling_eV": 1.05, "spin_orbit_coupling_included": true, "bare_ionisation_energy_eV": 4.76, "bare_electron_affinity_eV": 3.53}, "fit": "5 cells of SnS(100) on 6 of MgI₂(0001), with [010] along [11-20], in 89.7 Å² and 134 atoms; the film is strained by +4.9% and −2.4% in the plane and −0.4% along its normal", "values": {"valence_offset_eV": 2.05, "conduction_offset_eV": -0.86, "work_of_separation_J_per_m2": 0.22, "shortest_distance_across_A": 3.77, "interface_dipole_eV": 0.17, "alignment": "straddling (type I), with the lower conduction edge in SnS and the higher valence edge in SnS"}, "standard_errors": {}, "definitions": {"valence_offset_eV": "The film's valence edge less the substrate's.", "conduction_offset_eV": "The film's conduction edge less the substrate's.", "work_of_separation_J_per_m2": "The energy to part the interface into two relaxed slabs, with the film still strained.", "shortest_distance_across_A": "The shortest distance between an atom of the substrate and one of the film.", "interface_dipole_eV": "How far joining raises the film's levels against the substrate's, from where a common vacuum level puts them."}, "search": ["the learned potential PET-MAD, with D3's dispersion, relaxed 32 placings, and has a work of separation of 0.20 J/m² for this one", "MgI₂ ends, before relaxing and in one cell of its face, in I, Mg at 1.7 Å", "SnS ends, before relaxing and in one cell of its face, in Sn, S at 0.3 Å, S at 2.6 Å, Sn at 2.9 Å"], "other_endings": [], "bonding": "shortest distance across 3.77 Å (Sn–I, the film's atom first); contacts within 1.17 times their covalent radii and 0.7 Å of both atoms' shortest: none", "structure": {"cell_A": [[4.155, 0.0, 0.0], [0.0, 21.592, 0.0], [0.0, 0.0, 53.76]], "symbols": "I Mg I I Mg I I Mg I I Mg I I Mg I I Mg I I Mg I I Mg I I Mg I I Mg I I Mg I I Mg I I Mg I I Mg I I Mg I I Mg I I Mg I I Mg I Sn S S Sn Sn S S Sn Sn S S Sn Sn S S Sn Sn S S Sn Sn S S Sn Sn S S Sn Sn S S Sn Sn S S Sn Sn S S Sn Sn S S Sn Sn S S Sn Sn S S Sn Sn S S Sn Sn S S Sn Sn S S Sn Sn S S Sn Sn S S Sn Sn S S Sn Sn S S Sn", "substrate_atoms": 54, "positions_from_the_learned_potential_A": [[2.07, 1.2, 6.78], [4.15, 21.59, 8.43], [4.15, 2.39, 10.1], [2.08, 1.2, 13.62], [0.0, 0.0, 15.28], [4.16, 2.4, 16.95], [2.07, 1.23, 20.46], [4.15, 0.01, 22.08], [4.15, 2.38, 23.78], [4.15, 4.79, 6.78], [2.07, 3.59, 8.43], [2.07, 5.99, 10.1], [4.16, 4.8, 13.62], [2.08, 3.6, 15.28], [2.08, 6.0, 16.95], [4.15, 4.82, 20.5], [2.07, 3.62, 22.13], [2.08, 6.01, 23.83], [2.07, 8.39, 6.78], [4.15, 7.19, 8.43], [4.15, 9.59, 10.1], [2.08, 8.4, 13.62], [4.16, 7.2, 15.28], [4.16, 9.6, 16.95], [2.08, 8.4, 20.5], [4.15, 7.22, 22.16], [4.15, 9.65, 23.8], [4.15, 11.99, 6.78], [2.07, 10.79, 8.43], [2.07, 13.19, 10.1], [-0.0, 12.0, 13.62], [2.08, 10.8, 15.28], [2.08, 13.19, 16.95], [4.15, 12.0, 20.44], [2.07, 10.83, 22.11], [2.08, 13.23, 23.76], [2.07, 15.59, 6.78], [4.15, 14.39, 8.43], [4.15, 16.79, 10.1], [2.08, 15.59, 13.62], [4.16, 14.39, 15.28], [4.16, 16.79, 16.95], [2.09, 15.6, 20.4], [0.01, 14.4, 22.06], [4.15, 16.82, 23.67], [4.15, 19.19, 6.78], [2.07, 17.99, 8.43], [2.07, 20.39, 10.1], [4.16, 19.19, 13.62], [2.08, 17.99, 15.28], [2.08, 20.39, 16.95], [4.15, 19.23, 20.4], [2.08, 18.01, 22.02], [2.07, 20.39, 23.74], [2.07, 17.35, 46.98], [4.15, 19.06, 46.65], [2.06, 16.91, 44.43], [4.14, 19.54, 44.11], [2.07, 18.57, 41.41], [4.14, 21.22, 41.06], [2.07, 19.06, 38.83], [4.14, 20.73, 38.5], [2.07, 17.45, 35.84], [4.15, 19.12, 35.51], [2.07, 16.97, 33.27], [4.15, 19.62, 32.94], [2.05, 18.66, 30.25], [4.14, 21.28, 29.89], [2.06, 19.09, 27.7], [4.14, 20.81, 27.33], [2.07, 13.03, 46.98], [4.15, 14.74, 46.65], [2.06, 12.59, 44.43], [4.14, 15.22, 44.11], [2.07, 14.25, 41.41], [4.14, 16.91, 41.06], [2.07, 14.74, 38.83], [4.14, 16.41, 38.5], [2.07, 13.14, 35.84], [4.15, 14.8, 35.51], [2.07, 12.65, 33.27], [4.15, 15.3, 32.94], [2.05, 14.31, 30.21], [4.14, 16.96, 30.0], [2.06, 14.81, 27.68], [4.14, 16.54, 27.43], [2.07, 8.71, 46.98], [4.15, 10.43, 46.65], [2.06, 8.27, 44.43], [4.14, 10.9, 44.11], [2.07, 9.94, 41.41], [4.14, 12.59, 41.06], [2.07, 10.42, 38.83], [4.14, 12.09, 38.5], [2.07, 8.82, 35.84], [4.15, 10.49, 35.51], [2.07, 8.33, 33.27], [4.15, 10.98, 32.94], [2.05, 10.02, 30.2], [4.14, 12.62, 29.88], [2.06, 10.44, 27.65], [4.14, 12.16, 27.31], [2.07, 4.39, 46.98], [4.15, 6.11, 46.65], [2.06, 3.95, 44.43], [4.14, 6.58, 44.11], [2.07, 5.62, 41.41], [4.14, 8.27, 41.06], [2.07, 6.11, 38.83], [4.14, 7.77, 38.5], [2.07, 4.5, 35.84], [4.15, 6.17, 35.51], [2.07, 4.01, 33.27], [4.15, 6.66, 32.94], [2.05, 5.67, 30.28], [4.13, 8.32, 29.93], [2.06, 6.11, 27.74], [4.13, 7.82, 27.38], [2.07, 0.07, 46.98], [4.15, 1.79, 46.65], [2.06, 21.23, 44.43], [4.14, 2.26, 44.11], [2.07, 1.3, 41.41], [4.14, 3.95, 41.06], [2.07, 1.79, 38.83], [4.14, 3.45, 38.5], [2.07, 0.18, 35.84], [4.15, 1.85, 35.51], [2.07, 21.29, 33.27], [4.15, 2.34, 32.94], [2.05, 1.38, 30.2], [4.14, 3.98, 29.97], [2.06, 1.87, 27.67], [4.13, 3.59, 27.39]], "relaxed_positions_A": [[2.07, 1.2, 6.78], [4.15, 21.59, 8.43], [4.15, 2.39, 10.1], [2.08, 1.2, 13.62], [0.0, 0.0, 15.28], [4.16, 2.4, 16.95], [2.07, 1.23, 20.46], [4.15, 0.0, 22.1], [4.15, 2.37, 23.8], [4.15, 4.79, 6.78], [2.07, 3.59, 8.43], [2.07, 5.99, 10.1], [4.16, 4.8, 13.62], [2.08, 3.6, 15.28], [2.08, 6.0, 16.95], [4.15, 4.82, 20.51], [2.07, 3.62, 22.17], [2.07, 6.01, 23.87], [2.07, 8.39, 6.78], [4.15, 7.19, 8.43], [4.15, 9.59, 10.1], [2.08, 8.4, 13.62], [4.16, 7.2, 15.28], [4.16, 9.6, 16.95], [2.08, 8.4, 20.52], [4.15, 7.22, 22.2], [4.15, 9.66, 23.83], [4.15, 11.99, 6.78], [2.07, 10.79, 8.43], [2.07, 13.19, 10.1], [0.0, 12.0, 13.62], [2.08, 10.8, 15.28], [2.08, 13.19, 16.95], [4.15, 11.99, 20.45], [2.07, 10.83, 22.15], [2.08, 13.24, 23.79], [2.07, 15.59, 6.78], [4.15, 14.39, 8.43], [4.15, 16.79, 10.1], [2.08, 15.59, 13.62], [4.16, 14.39, 15.28], [4.16, 16.79, 16.95], [2.08, 15.59, 20.4], [0.0, 14.4, 22.09], [4.15, 16.82, 23.69], [4.15, 19.19, 6.78], [2.07, 17.99, 8.43], [2.07, 20.39, 10.1], [4.16, 19.19, 13.62], [2.08, 17.99, 15.28], [2.08, 20.39, 16.95], [4.15, 19.23, 20.39], [2.08, 18.01, 22.04], [2.07, 20.38, 23.76], [2.05, 17.37, 46.96], [4.13, 19.08, 46.63], [2.05, 16.93, 44.41], [4.13, 19.56, 44.09], [2.05, 18.59, 41.38], [4.13, 21.24, 41.04], [2.05, 19.08, 38.81], [4.13, 20.75, 38.47], [2.05, 17.47, 35.82], [4.13, 19.14, 35.49], [2.05, 16.99, 33.25], [4.13, 19.64, 32.92], [2.06, 18.67, 30.25], [4.14, 21.28, 29.88], [2.06, 19.1, 27.68], [4.14, 20.81, 27.35], [2.05, 13.05, 46.96], [4.13, 14.76, 46.63], [2.05, 12.61, 44.41], [4.13, 15.24, 44.09], [2.05, 14.27, 41.38], [4.13, 16.93, 41.04], [2.05, 14.76, 38.81], [4.13, 16.43, 38.47], [2.05, 13.16, 35.82], [4.13, 14.82, 35.49], [2.05, 12.67, 33.25], [4.13, 15.32, 32.92], [2.06, 14.31, 30.22], [4.14, 16.96, 29.98], [2.06, 14.79, 27.68], [4.14, 16.52, 27.45], [2.05, 8.73, 46.96], [4.13, 10.45, 46.63], [2.05, 8.29, 44.41], [4.13, 10.92, 44.09], [2.05, 9.96, 41.38], [4.13, 12.61, 41.04], [2.05, 10.44, 38.81], [4.13, 12.11, 38.47], [2.05, 8.84, 35.82], [4.13, 10.51, 35.49], [2.05, 8.35, 33.25], [4.13, 11.0, 32.92], [2.06, 10.02, 30.21], [4.14, 12.61, 29.87], [2.06, 10.44, 27.63], [4.14, 12.16, 27.32], [2.05, 4.41, 46.96], [4.13, 6.13, 46.63], [2.05, 3.97, 44.41], [4.13, 6.6, 44.09], [2.05, 5.64, 41.38], [4.13, 8.29, 41.04], [2.05, 6.13, 38.81], [4.13, 7.79, 38.47], [2.05, 4.52, 35.82], [4.13, 6.19, 35.49], [2.05, 4.03, 33.25], [4.13, 6.68, 32.92], [2.06, 5.68, 30.3], [4.13, 8.32, 29.91], [2.06, 6.12, 27.75], [4.13, 7.82, 27.39], [2.05, 0.09, 46.96], [4.13, 1.81, 46.63], [2.05, 21.25, 44.41], [4.13, 2.28, 44.09], [2.05, 1.32, 41.38], [4.13, 3.97, 41.04], [2.05, 1.81, 38.81], [4.13, 3.47, 38.47], [2.05, 0.2, 35.82], [4.13, 1.87, 35.49], [2.05, 21.31, 33.25], [4.13, 2.37, 32.92], [2.06, 1.39, 30.2], [4.14, 3.98, 29.95], [2.06, 1.87, 27.65], [4.13, 3.6, 27.39]], "largest_force_eV_per_A": 0.04}, "run_times": ["structure search with the learned potential PET-MAD and D3 (134 atoms): 130 s on 16 vCPUs (AMD EPYC).", "r²SCAN+rVV10 potentials and edges of a bulk crystal in our DFT code, 2 runs (3 to 8 atoms): 5 to 8 s each on 16 vCPUs (AMD EPYC, Intel Xeon).", "HSE06 band edges of a bulk crystal in our DFT code, 2 runs (3 to 8 atoms): 6 to 20 s each on 16 vCPUs (AMD EPYC, Intel Xeon).", "r²SCAN+rVV10 relaxation of a slab in our DFT code, 3 runs (54 to 134 atoms): 58 to 475 s each on 16 vCPUs (Intel Xeon).", "r²SCAN+rVV10 single point of a slab in our DFT code, 3 runs (54 to 134 atoms): 76 to 229 s each on 16 vCPUs (AMD EPYC, Intel Xeon)."]}